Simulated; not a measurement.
{"formula": "Ru4Al13", "space_group": "C2/m", "property": "plasma frequency and Fermi velocity", "method": {"name": "r²SCAN", "program": "The DFT code and BoltzTraP2 26.3.1", "known_error": "In our tests on 28 metals, its plasma frequencies missed the measured ones by 13% in the median and were mostly too high, most of all in the magnets Fe and FeSn, at 1.7 and 2.6 times the measured."}, "notes": ["BoltzTraP2 interpolated the bands from 262 irreducible k-points. The sums over the Fermi surface are at 300 K, without spin–orbit coupling. The plasma frequency is Drude's, unscreened. All electrons are taken to have one mean free path λ, which isn't calculated. Correlations that make electrons heavier are left out.", "The remaining notes are on the crystal's structure and ground state.", "A crystal with this formula and space group has been made, but this one began from another, predicted structure, and needn't have the same arrangement of atoms."], "structure": {"cell": {"a": 17.539, "b": 4.177, "c": 7.837, "beta": 116.2}, "sites": [["Ru", "4i", 0.205, 0, 0.7082], ["Ru", "4i", 0.4896, 0, 0.192], ["Al", "2a", 0, 0, 0], ["Al", "4i", 0.0868, 0, 0.7947], ["Al", "4i", 0.0895, 0, 0.3657], ["Al", "4i", 0.2424, 0, 0.3827], ["Al", "4i", 0.2966, 0, 0.0812], ["Al", "4i", 0.3701, 0, 0.839], ["Al", "4i", 0.4149, 0, 0.4334]], "relaxed_in": "r²SCAN", "starting_structure": "a guess, made by putting other elements into another crystal's structure, and relaxing or resizing it with learned potentials"}, "values": {"plasma_frequency_eV": 3.2, "rms_fermi_velocity_1e5_m_per_s": 4.71, "resistivity_times_mean_free_path_1e-16_ohm_m2": 24.4, "lowest_plasma_frequency_eV": 1.86, "highest_plasma_frequency_eV": 4.73, "resistivity_times_mean_free_path_along_best_axis_1e-16_ohm_m2": 12.3, "resistivity_times_mean_free_path_along_worst_axis_1e-16_ohm_m2": 56.2}, "ground_state": {"method": "r²SCAN", "program": "dft", "energy_above_hull_meV_per_atom": 0, "magnetic_order": "none"}, "notes_on_the_results": {"notes": ["The plasma frequency is 4.73 eV along b, 2.22 at 7° from c and 1.86 at 7° from the normal to the bc plane, with a root mean square of 3.20. On their own k-mesh, these sums have 0.27 states per eV and atom at the Fermi level.", "The resistivity times λ is 12.3 × 10⁻¹⁶ Ω m² along b, 41.2 at 12° from the normal to the ab plane and 56.2 at 12° from a, with a harmonic mean of 24.4."]}, "run_times": {"this_property": ["r²SCAN single point with band energies, 3 runs (17 atoms, 200 k-points): from 11 s (bands at 85 k-points) to 18 s (bands at 320 k-points) on 16 vCPUs (AMD EPYC), summing to 43 s.", "BoltzTraP2, band interpolation and Boltzmann transport, 2 runs (17 atoms, 6 bands): 4 s (85 irreducible k-points) and 4 s (262 irreducible k-points) on 4 vCPUs (AMD EPYC).", "Together these used 12 vCPU-minutes."]}}